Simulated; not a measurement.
{"formula": "FrK2Ag3As2", "space_group": "R-3m", "property": "orbital make-up of the electronic states", "method": {"name": "r²SCAN+rVV10, with Löwdin's projections of the states", "program": "our DFT code", "known_error": "In our tests on 61 crystals, our DFT code and VASP agreed within 0.05 eV on a centre and 1 point on a share nine times in ten, but another choice of orbitals often changes a share by 10 to 60% of itself, and typically moves a centre by 0.1 eV, or by 0.3 for an early metal's d and 0.7 for a metal's p."}, "notes": ["Our DFT code projects the states on free atoms' orbitals, made orthogonal by Löwdin's method, and our own script averages over energy, so counts and shares are approximate.", "A shell's centre is the mean energy of the middle 80% of its filled states, over all its element's atoms, and its marks are the means around their 10% and 90% points. Its count includes its share of the bonds, so a formally empty shell has one too.", "Energies are from the valence-band top, and states are counted down to −12 eV, or −17 for K 3p, As 4s and As 4p. A shell may have gaps between its marks, so its centre is a mean and needn't be a level. Weight in a distant band can pull a mark far out, and the centre too.", "The shares of the highest filled and the lowest empty state are means over any states that are degenerate with them. Those within 0.3 eV can differ, since a flatter band nearby can outweigh that state.", "The values leave out spin–orbit coupling.", "The remaining notes are on the crystal's structure and ground state.", "Nearly all the compounds of Fr from which the hull is built are copies of like elements' compounds, so a missing competing phase is likelier than usual.", "The gap in r²SCAN+rVV10 is typically 20 to 30% too narrow, by our tests."], "caution": "Some of these results are doubtful; see the notes after them.", "structure": {"cell": {"a": 6.038, "c": 21.746}, "sites": [["Fr", "3a", 0, 0, 0], ["K", "6c", 0, 0, 0.4097], ["Ag", "9d", 0.5, 0, 0.5], ["As", "6c", 0, 0, 0.2521]], "relaxed_in": "r²SCAN+rVV10", "starting_structure": "a guess, made by putting other elements into another crystal's structure, with its cell estimated from like compounds, by learned potentials and a fit to DFT's volumes"}, "values": {"filled_shells": {"K 3p": {"electrons_per_atom": 6.0, "centre_eV": -14.5, "lower_mark_eV": -14.6, "upper_mark_eV": -14.5}, "Ag 4d": {"electrons_per_atom": 9.8, "centre_eV": -4.09, "lower_mark_eV": -4.9, "upper_mark_eV": -3.2}, "As 4s": {"electrons_per_atom": 1.8, "centre_eV": -9.9, "lower_mark_eV": -10.5, "upper_mark_eV": -5.6}, "As 4p": {"electrons_per_atom": 4.4, "centre_eV": -1.43, "lower_mark_eV": -4.5, "upper_mark_eV": -0.4}}, "shares_within_0.3_eV_of_the_valence_band_top_percent": {"As 4p": 69, "Ag 4d": 16, "the rest": 15}, "shares_within_0.3_eV_of_the_conduction_band_bottom_percent": {"As 4p": 10, "As 4s": 2, "Ag 4d": 1, "the rest": 86}, "shares_of_the_highest_filled_state_percent": {"As 4p": 55, "Ag 4d": 24, "the rest": 21}, "shares_of_the_lowest_empty_state_percent": {"As 4p": 10, "As 4s": 4, "the rest": 86}}, "ground_state": {"method": "r²SCAN+rVV10", "program": "our DFT code", "energy_above_hull_meV_per_atom": 0, "magnetic_order": "none"}, "notes_on_the_results": {"notes": ["The highest energy at which K 3p holds most of the states is −14.43 eV, and the next band begins 3.75 eV above that.", "The rest of the states lies in shells that aren't named, such as most elements' outer s, or in no orbital, as between the atoms. At the conduction-band bottom it is so large that the named shells are a poor description. Most metals' empty p shells aren't projected on, so their neighbours' counts and shares take in part of that weight."]}, "run_times": {"this_property": ["Our DFT code, r²SCAN+rVV10 single point with density of states (8 atoms, 5×5×5 k-mesh, 11×11×11 k-mesh for the density of states): 13 s on 16 vCPUs (AMD EPYC)."]}}